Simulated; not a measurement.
{"reaction": "VOCl3 + SiH2I2 → VOCl2I + SiH2ClI", "what": "Exchange of ligands in the gas: Cl on V changes places with I on the Si of SiH2I2.", "about": "One reaction of two uncharged molecules in the gas. The first is a precursor for atomic layer or chemical vapour deposition, a fragment of one or the product of its earlier exchanges, and the other a co-reactant, etchant, by-product or radical that it may meet. Such reactions run where doses overlap, and are only analogues of those on a surface. The reaction was listed by rule, so the same pair may react faster in another way, and its molecules may never have been made. Each is taken as a monomer, though some, such as BH3 and many of Al's, dimerise. Formulas show which atoms are joined, and no multiple bonds.", "method": {"program": "PySCF 2.15.1, in Gaussian basis sets with density fitting. Elements beyond Kr have scalar-relativistic core potentials, and lighter ones no relativity.", "search": "The learned potential OrbMol-v2 searched each molecule's shapes, conformers and spins. It sought the path from random guesses with the bonds half made, and by drawing the free molecules together, and followed each saddle down on both sides. Isomers of one complex are taken to interconvert freely.", "structures": "The lowest few forms of each molecule and the lowest path's saddles were relaxed in ωB97X-D3(BJ), in def2-TZVP with def2-SVP on C and H. So were that path's intermediates, and the reactants' complex and the deepest one where the potential binds them by over 34 kJ/mol, in one whole spin. That functional also gave the harmonic vibrations (by finite differences), the dipoles, the Mayer bond orders and the Hirshfeld charges, whose free atoms are spherical, spin-restricted Hartree–Fock ones.", "energies": "Single points on those structures in def2-TZVPD, with no counterpoise correction. ωB97M-V is the main method, and each molecule has the spin that is lowest in it. Open shells are unrestricted, and so is a singlet saddle, pair's complex or molecule with a partly filled d shell, where ωB97X-D3(BJ) finds that lower. Those states were tested for stability only in that functional, from which the others start. The d⁰ molecules of Cr, Ru and Os were tested too, unless a doubt says otherwise, but are taken as open shells only where all four functionals prefer that by 8 kJ/mol or more, since exact exchange favours it. Other singlet molecules are restricted and untested. r²SCAN has no exact exchange, and usually puts barriers too low. Spin–orbit coupling is left out, but for the levels of free O, OH and halogen atoms, which are from separate first-order PBE0 runs in our DFT code.", "CCSD(T)": "On restricted Hartree–Fock orbitals with a frozen core, in def2-TZVPP, plus MP2's change on going to def2-QZVPP. It isn't extrapolated to a complete basis. Transition metals' outer s and p shells, and the d shells of Ga to Br and In to I, are correlated in these valence bases with no counterpoise correction, which overbinds their saddles and complexes (by up to 26 kJ/mol, or 39%, in a few tests in MP2).", "thermal_terms": "Ideal gases at 1 bar, of rigid rotors with unscaled harmonic vibrations, each in one conformer. The entropy of modes under about 100 cm⁻¹ is damped by Grimme's formula. All the methods share these terms.", "rates": "Transition-state theory from the free reactants over each saddle, with Eckart's tunnelling. That is in series with their meeting, as hard spheres 5 Å across, and with the products' parting, by detailed balance with such a meeting (or for a single product, with its falling apart at kT/h). They're forward rates, in the limit of high pressure, with any complex in a steady state. An error of 10 kJ/mol changes one eightfold at 300 °C. The shared entropies' error can be tenfold too, and isn't in the spread."}, "known_errors": ["Against measurements on small molecules, ωB97M-V missed three of our five marks. Its reaction enthalpies are off by 7 kJ/mol on average (8%) in 27 cases with no transition metal, which passed, and by 20 (24%) in 14 with one, which missed. Its 16 rates of abstraction are off threefold on average, which passed. Its 12 other rates are off twentyfold, and their changes between like cases by 106%, which missed. The worst are its only two of transition metals: Ti(NMe2)4 with NH3 is ten million times too slow, for no known reason, and Fe(CO)4 with H2, which changes spin, 20,000 times too fast. Its 20 activation energies are off by 7 kJ/mol (42%), which missed. In that order CCSD(T), which lacks that Ti case, is off by 6%, 16%, elevenfold, eightfold and 21%. Four more cases have no calculated rate. Nearly all the rates are of silanes and germanes, and none is of Mo, W, Ru, Rh or Ir, nor of an exchange between centres, a silylation, an addition to an oxo or a transfer of O.", "In 47 random cases with a rate, most of them small, a separate search from other random starts gave one over ten times higher in 1 (2%), by 300,000 times, and over ten times lower in 2.", "DFT refines only the potential's lowest saddle for a stage, unless that fails. "], "molecules": {"VOCl3": {"spin": "singlet", "reacting_bonds": ["V–Cl 2.12 Å, order 1.12"], "charges_e": ["V +0.45"], "dipole_D": 0.34, "symmetry_number": 3}, "SiH2I2": {"spin": "singlet", "reacting_bonds": ["Si–I 2.41 Å, order 1.18"], "charges_e": ["Si +0.24"], "dipole_D": 0.84, "symmetry_number": 2}, "VOCl2I": {"spin": "singlet", "reacting_bonds": ["V–I 2.47 Å, order 1.25"], "charges_e": ["V +0.39"], "dipole_D": 0.87, "symmetry_number": 1}, "SiH2ClI": {"spin": "singlet", "reacting_bonds": ["Si–Cl 2.04 Å, order 1.18"], "charges_e": ["Si +0.30"], "dipole_D": 1.06, "symmetry_number": 1}}, "reaction_enthalpy_at_298_K_kJ_mol": {"ωB97M-V": -10.8, "PW6B95-D3(BJ)": -13.8, "PBE0-D3(BJ)": -10.8, "r²SCAN-D4": -12.3, "CCSD(T)": -15.1, "range": "4.3 kJ/mol, 34% of their mean size", "signs": "agree"}, "of_which_zero_point_kJ_mol": 0.4, "reaction_entropy_at_298_K_J_mol_K": 15.3, "ωB97M-V_reaction_free_energy_at_1_bar_kJ_mol": {"100 °C": -16.5, "200 °C": -18.0, "300 °C": -19.4, "400 °C": -20.8}, "paths": [{"whole_spin": "singlet", "tries": 192, "path": "The lowest found. A lower one may exist.", "stages": [{"saddle_between": "the reactants' complex and the products' complex, by descents in DFT", "imaginary_mode_cm-1": "97i", "enthalpy_over_the_free_reactants_at_298_K_kJ_mol": {"ωB97M-V": 96.5, "PW6B95-D3(BJ)": 82.5, "PBE0-D3(BJ)": 84.0, "r²SCAN-D4": 93.2, "CCSD(T)": 90.7, "range": "14.0 kJ/mol, 16% of their mean size", "signs": "agree"}, "of_which_zero_point_kJ_mol": 3.1, "entropy_at_298_K_J_mol_K": -181.7, "parting": ["V–Cl 2.43 Å, order 0.60", "Si–I 2.71 Å, order 0.63"], "forming": ["V–I 2.66 Å, order 0.83", "Si–Cl 2.27 Å, order 0.71"], "charge_on_the_first_reactants_atoms_e": -0.09, "structure_Å": "V 0.00 0.00 0.00; Cl -0.12 0.76 2.31; Cl 1.87 1.09 -0.02; Cl -0.55 0.12 -2.08; O 0.31 -1.47 0.25; I -2.60 0.18 0.49; Si -2.12 0.10 3.16; H -1.62 0.68 4.42; H -1.98 -1.37 3.14; I -4.47 0.74 3.49"}]}], "rates": {"°C": [100, 200, 300, 400], "log10_rate_constant_cm3_per_molecule_and_s": {"ωB97M-V": [-29.5, -26.5, -24.6, -23.2], "PW6B95-D3(BJ)": [-27.5, -25.0, -23.3, -22.1], "PBE0-D3(BJ)": [-27.7, -25.1, -23.4, -22.2], "r²SCAN-D4": [-29.0, -26.2, -24.3, -22.9], "CCSD(T)": [-28.7, -25.9, -24.0, -22.7], "range": [2.0, 1.5, 1.3, 1.1]}, "ωB97M-V_log10_chance_per_collision": [-19.8, -16.9, -15.0, -13.6], "ωB97M-V_limited_at_300_°C_by": "a saddle", "ωB97M-V_tunnelling_factor_at_the_highest_saddle": [1.0, 1.0, 1.0, 1.0]}, "run_times": ["search over shapes, conformers and spins, with the learned potential OrbMol-v2, 4 runs (5 atoms): 13 to 15 s each on 4 vCPUs (AMD EPYC, Intel Xeon).", "ωB97X-D3(BJ) relaxations and vibrations, and single points in four functionals, in PySCF, 2 runs (5 atoms): 162 to 311 s each on 8 vCPUs (AMD EPYC, Intel Xeon).", "ωB97X-D3(BJ) relaxations and vibrations, and single points in four functionals, in PySCF, 2 runs (5 atoms): 95 to 118 s each on 4 vCPUs (AMD EPYC).", "search for a reaction's path, with the learned potential OrbMol-v2, 2 runs (10 atoms): 213 to 363 s each on 16 vCPUs (AMD EPYC).", "ωB97X-D3(BJ) saddle search and vibrations, and single points in four functionals, in PySCF (10 atoms): 2,897 s on 16 vCPUs (Intel Xeon).", "CCSD(T) in a triple-zeta basis, and MP2 in that and a quadruple-zeta one, in PySCF (10 atoms): 2,951 s on 32 vCPUs (AMD EPYC).", "CCSD(T) in a triple-zeta basis, and MP2 in that and a quadruple-zeta one, in PySCF, 3 runs (5 atoms): 122 to 766 s each on 8 vCPUs (AMD EPYC).", "CCSD(T) in a triple-zeta basis, and MP2 in that and a quadruple-zeta one, in PySCF (5 atoms): 82 s on 4 vCPUs (AMD EPYC)."]}